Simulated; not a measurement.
{"material": "Pm-3n W(111) on P-3m1 BaMg₂Sb₂(0001)", "family": "metals on semiconductors and insulators", "design": {"substrate": "BaMg2Sb2", "film": "W Pm-3n", "fit": 1}, "method": "One abrupt interface between two stoichiometric slabs in vacuum, at 0 K, with the film strained to the substrate. Indices are on the axes of each space group's standard setting. Each crystal was relaxed beforehand in r²SCAN+rVV10 in VASP. The learned potential PET-MAD ranked its faces and endings, and with D3 chose the arrangement, and but for magnetic metals and some other magnets set the film's thinning and inner displacements and each slab's far face, which DFT holds as they are. r²SCAN+rVV10 in our DFT code (PAW, 480 eV, dipole correction) relaxed up to 6 Å on each side of the interface, and the same atoms of each slab alone, for up to three pairs of endings. The values are those of the pair with the highest work of separation less the cost of its two cuts, which is the potential's less what the bare slabs gain in DFT. Band edges are those of the unstrained bulk crystals in HSE06, plus any spin–orbit shift from r²SCAN in VASP, lined up by the atoms' potentials in each slab's middle, and followed to the interface along any field there.", "check_against_measurements": {"summary": "The barriers were compared with published measurements on 249 pairs, whatever face was measured and with a pair's two barriers related by its measured gap, and were 0.45 eV off for electrons and 0.53 for holes (root mean square), with the largest misses on wide gaps. Their differences between two substrates under one metal beat predicting none, though for electrons only narrowly without the gaps of over 5 eV, but those between two metals on one substrate didn't: they were 0.44 eV off against 0.38, though 70% of those measured at 0.2 eV or more had the right sign. The works were compared with those of 62 pairs, mostly from liquid drops on ceramics or glass and then raised by 28% (the median by which the solid metals' calculated surface energies exceed their liquids' measured surface tensions), and were 0.76 J/m² too high on average, most of all on nitrides, SiC and diamond, and their differences were worse than predicting none (1.04 against 0.54 J/m²). The dipole is unchecked. Where two metals' barriers were calculated to differ by 0.65 eV or more, the measured difference was typically a third of that, so a ranking of metals is the calculation's, and may not hold in real contacts. The 25 electron barriers that were calculated at 0.6 eV or less, with 1.5 eV or more for holes, were 0.5 eV too low on average. About a fifth of the library was added after this comparison: most of its magnets, ordered alloys and semimetals, every crystal of over 24 atoms, and those with Pr, Nd or a noble gas. Eleven electron barriers with those metals, seven of them Cr's, were then 0.77 eV off, or 0.43 without Cr on BN, which was 2.2 eV too low. Three more were stopped unfinished.", "properties": {"electron barrier": {"bar": "missed, with an error in a change of substrate of 0.63 eV, against a bar of 0.40 and 1.31 for predicting no change", "least_change_taken_as_resolved": "0.65 eV"}, "hole barrier": {"bar": "missed, with an error in a change of substrate of 0.80 eV, against a bar of 0.40 and 1.71 for predicting no change", "least_change_taken_as_resolved": "0.8 eV"}}, "failed": {"a barrier's change between two metals on one substrate": "an error of 0.44 eV, against a bar of 0.40 and 0.38 for predicting no change", "work of separation": "an error in a change of 1.04 J/m², against a bar of 0.45 and 0.54 for predicting no change"}}, "known_limit": "Against measurements of liquid metals on crystals with a gap, this method's works of separation did worse than predicting no change. They are those of ideal, clean faces, and can be many times the measured ones, above all on diamond, SiC and nitrides.", "warnings": ["Nothing tests how far the two crystals would react in time, or whether this interface could be grown. Other faces, endings or oxygen contents can give very different values."], "caution": "Some of these results are doubtful; see the notes after them.", "substrate": {"formula": "BaMg2Sb2", "space_group": "P-3m1", "lattice_lengths_A": [4.776, 4.776, 8.149], "face": "(0001)", "cells_in_the_ending": 1, "outer_planes_before_relaxing": "Mg, Sb at 0.9 Å", "on_the_relaxed_bare_face": "each element's outermost atom lies at a depth of 0.0 Å for Mg, 0.5 Å for Sb and 2.8 Å for Ba", "hse06_gap_eV": 1.17, "r2scan_rvv10_gap_without_spin_orbit_coupling_eV": 1.16, "spin_orbit_coupling_included": true, "bare_ionisation_energy_eV": 4.18, "bare_electron_affinity_eV": 3.01}, "film": {"formula": "W", "space_group": "Pm-3n", "lattice_lengths_A": [5.037, 5.037, 5.037], "face": "(111)", "cells_in_the_ending": 1, "outer_planes_before_relaxing": "W₃, W at 0.7 Å, W₃ at 1.5 Å, W at 2.2 Å", "note": "The lattice lengths are the unstrained crystal's, and the bare levels the strained film's.", "bare_work_function_eV": 4.44}, "fit": "3 cells of W(111) on 7 of BaMg₂Sb₂(0001), with [1-21] along [5-4-10], in 138.3 Å² and 201 atoms; the film is strained by +2.4% and +2.4% in the plane and −2.0% along its normal", "values": {"electron_barrier_eV": 0.06, "hole_barrier_eV": 1.11, "work_of_separation_J_per_m2": 2.49, "shortest_distance_across_A": 2.7, "interface_dipole_eV": 1.37}, "standard_errors": {"electron_barrier_eV": 0.2, "hole_barrier_eV": 0.2, "interface_dipole_eV": 0.2}, "definitions": {"electron_barrier_eV": "The substrate's conduction edge less the Fermi level.", "hole_barrier_eV": "The Fermi level less the substrate's valence edge.", "work_of_separation_J_per_m2": "The energy to part the interface into two relaxed slabs, with the film still strained.", "shortest_distance_across_A": "The shortest distance between an atom of the substrate and one of the film.", "interface_dipole_eV": "How far joining raises the film's levels against the substrate's, from where a common vacuum level puts them.", "standard_errors": "Rough allowances for tied endings, a field in a slab, charge in r²SCAN's bands or a semimetal's gap on the k-mesh. They aren't statistical, and leave out the method's own error."}, "search": ["the learned potential PET-MAD, with D3's dispersion, relaxed 64 placings of 2 pairs of endings, and has a work of separation of 2.59 J/m² for this one", "BaMg₂Sb₂ ends, before relaxing and in one cell of its face, in Mg, Sb at 0.9 Å", "W ends, before relaxing and in one cell of its face, in W₃, W at 0.7 Å, W₃ at 1.5 Å, W at 2.2 Å"], "other_endings": ["in the same DFT with W ending in W, W₃ at 0.7 Å, W at 1.5 Å, W₃ at 2.2 Å, which ranks 0.07 J/m² behind: electron barrier 0.46 eV, hole barrier 0.71 eV, dipole +0.80 eV and work of separation 2.46 J/m², with a bare work function of 4.27 eV for W and W–Mg nearest across (its joined cell's furthest atom, of Mg, moved 1.51 Å; less sure, for a rearranged joined cell)"], "bonding": "shortest distance across 2.70 Å (W–Sb, the film's atom first); contacts within 1.17 times their covalent radii and 0.7 Å of both atoms' shortest: W–Sb 13.7 per nm² at 2.70–3.31 Å, W–Mg 26.0 per nm² at 2.79–3.33 Å", "structure": {"cell_A": [[-2.388, 12.408, 0.0], [-9.552, -8.272, 0.0], [0.0, 0.0, 48.0]], "symbols": "Mg Sb Ba Sb Mg Mg Sb Ba Sb Mg Mg Sb Ba Sb Mg Mg Sb Ba Sb Mg Mg Sb Ba Sb Mg Mg Sb Ba Sb Mg Mg Sb Ba Sb Mg Mg Sb Ba Sb Mg Mg Sb Ba Sb Mg Mg Sb Ba Sb Mg Mg Sb Ba Sb Mg Mg Sb Ba Sb Mg Mg Sb Ba Sb Mg Mg Sb Ba Sb Mg Mg Sb Ba Sb Mg Mg Sb Ba Sb Mg Mg Sb Ba Sb Mg Mg Sb Ba Sb Mg Mg Sb Ba Sb Mg Mg Sb Ba Sb Mg Mg Sb Ba Sb Mg W W W W W W W W W W W W W W W W W W W W W W W W W W W W W W W W W W W W W W W W W W W W W W W W W W W W W W W W W W W W W W W W W W W W W W W W W W W W W W W W W W W W W W W W W W W W W W W W", "substrate_atoms": 105, "positions_from_the_learned_potential_A": [[-4.78, -2.76, 6.94], [-7.17, -1.38, 7.47], [-7.16, -4.13, 9.78], [-4.78, -2.76, 11.96], [-7.16, -1.38, 12.84], [-4.78, -2.76, 14.85], [-7.16, -1.38, 15.73], [-7.16, -4.14, 17.92], [-4.78, -2.76, 20.11], [-7.16, -1.38, 20.98], [-4.78, -2.76, 23.0], [-7.16, -1.38, 23.88], [-7.33, -4.13, 26.03], [-4.76, -2.8, 27.44], [-5.71, -1.12, 29.39], [-7.17, 1.38, 6.94], [-9.55, 2.76, 7.47], [-9.55, 0.0, 9.78], [-7.16, 1.38, 11.96], [-9.55, 2.76, 12.84], [-7.16, 1.38, 14.85], [-9.55, 2.76, 15.73], [-9.55, -0.0, 17.92], [-7.16, 1.38, 20.11], [-9.55, 2.76, 20.98], [-7.16, 1.38, 23.0], [-9.55, 2.76, 23.88], [-9.52, 0.09, 26.05], [-6.87, 2.02, 28.94], [-9.65, 2.73, 29.63], [-2.39, 1.38, 6.94], [-4.78, 2.76, 7.47], [-4.77, 0.0, 9.78], [-2.39, 1.38, 11.96], [-4.78, 2.76, 12.84], [-2.39, 1.38, 14.85], [-4.78, 2.76, 15.73], [-4.78, -0.0, 17.92], [-2.39, 1.38, 20.11], [-4.78, 2.76, 20.98], [-2.39, 1.38, 23.0], [-4.78, 2.76, 23.88], [-4.66, 0.13, 26.05], [-1.94, -0.04, 28.58], [-3.32, 2.41, 29.39], [-4.78, 5.52, 6.94], [-7.17, 6.89, 7.47], [-7.16, 4.14, 9.78], [-4.78, 5.51, 11.96], [-7.16, 6.89, 12.84], [-4.78, 5.51, 14.85], [-7.16, 6.89, 15.73], [-7.16, 4.14, 17.92], [-4.78, 5.51, 20.11], [-7.16, 6.89, 20.98], [-4.78, 5.51, 23.0], [-7.16, 6.89, 23.88], [-7.31, 4.11, 26.06], [-5.96, 5.77, 28.53], [-5.75, -4.54, 29.35], [-9.56, 5.52, 6.94], [-9.55, -5.51, 7.47], [-9.55, -8.27, 9.78], [-9.55, 5.51, 11.96], [-9.55, -5.51, 12.84], [-9.55, 5.51, 14.85], [-9.55, -5.51, 15.73], [0.0, 0.0, 17.92], [-9.55, 5.51, 20.11], [-9.55, -5.51, 20.98], [-9.55, 5.51, 23.0], [-9.55, -5.51, 23.88], [-11.85, 4.11, 26.01], [-10.14, 5.58, 28.72], [-9.98, -4.32, 29.37], [-9.56, -2.76, 6.94], [-2.39, 6.89, 7.47], [-2.39, 4.14, 9.78], [-9.55, -2.76, 11.96], [-2.39, 6.89, 12.84], [-9.55, -2.76, 14.85], [-2.39, 6.89, 15.73], [-2.39, 4.14, 17.92], [-9.55, -2.76, 20.11], [-2.39, 6.89, 20.98], [-9.55, -2.76, 23.0], [-2.39, 6.89, 23.88], [-2.41, 4.14, 25.94], [-8.61, -1.87, 28.55], [-3.22, 5.65, 29.42], [-2.39, 9.65, 6.94], [-2.39, -1.38, 7.47], [-4.77, 8.28, 9.78], [-2.39, 9.65, 11.96], [-2.39, -1.38, 12.84], [-2.39, 9.65, 14.85], [-2.39, -1.38, 15.73], [-4.78, 8.27, 17.92], [-2.39, 9.65, 20.11], [-2.39, -1.38, 20.98], [-2.39, 9.65, 23.0], [-2.39, -1.38, 23.88], [-4.69, 8.11, 26.01], [-2.05, 8.9, 28.84], [-5.2, 9.48, 29.39], [-1.58, -0.11, 41.06], [-10.54, 4.1, 40.42], [-10.17, -4.1, 40.42], [-5.5, -4.48, 40.43], [-7.94, -5.63, 39.9], [-2.76, 10.98, 39.24], [-3.31, -0.5, 39.24], [-1.04, 1.58, 39.23], [-2.37, 4.02, 38.46], [-9.1, -4.26, 37.77], [-6.18, -5.31, 37.77], [-8.54, -7.31, 37.77], [-1.57, -0.11, 37.06], [-1.19, 2.66, 36.36], [-6.53, -3.21, 36.36], [-4.17, -1.16, 36.36], [-7.94, -5.63, 35.63], [-2.74, 1.25, 34.92], [-9.33, -8.05, 34.9], [-2.15, -1.81, 34.92], [-2.36, 4.02, 34.2], [-9.15, 5.41, 33.47], [-9.66, -5.95, 33.5], [-7.34, -3.96, 33.54], [-1.55, -0.1, 32.85], [-10.75, 3.96, 32.05], [-10.17, -3.82, 32.13], [-5.3, -4.58, 32.13], [-7.9, -5.6, 31.25], [-2.99, 10.87, 30.75], [-3.33, -0.22, 30.91], [-0.73, 1.44, 30.77], [-6.35, 5.4, 41.06], [-3.38, 5.48, 40.42], [-5.39, 9.68, 40.42], [-10.28, 1.04, 40.43], [-3.16, 8.16, 39.9], [-5.15, 4.09, 39.24], [-8.09, 5.02, 39.24], [-5.81, 7.1, 39.23], [-4.76, -2.87, 38.46], [-4.32, 9.53, 37.77], [-10.96, 0.21, 37.77], [-3.77, 6.48, 37.77], [-6.35, 5.4, 37.06], [-5.96, 8.17, 36.36], [-11.3, 2.3, 36.36], [-8.94, 4.35, 36.36], [-3.16, 8.16, 35.63], [-7.53, 6.75, 34.91], [-4.58, 5.73, 34.92], [-6.96, 3.68, 34.89], [-4.76, -2.87, 34.22], [-2.02, 6.82, 33.51], [-4.91, 7.84, 33.55], [-2.57, 9.85, 33.49], [-6.35, 5.37, 32.83], [-3.6, 5.32, 32.15], [-3.0, -2.48, 32.16], [-10.09, 0.94, 32.03], [-3.2, 8.15, 31.28], [-5.37, 3.95, 30.75], [-8.04, 5.24, 30.68], [-5.55, 6.98, 30.93], [-8.74, -1.49, 41.06], [-5.77, -1.42, 40.42], [-7.78, 2.79, 40.42], [-3.12, 2.42, 40.43], [-5.55, 1.27, 39.9], [-7.53, -2.81, 39.24], [-10.47, -1.88, 39.24], [-8.2, 0.2, 39.23], [-9.54, 2.64, 38.46], [-6.71, 2.63, 37.77], [-3.8, 1.58, 37.77], [-6.16, -0.41, 37.77], [-8.74, -1.49, 37.06], [-8.35, 1.28, 36.36], [-4.14, 3.68, 36.36], [-1.78, 5.73, 36.36], [-5.56, 1.27, 35.63], [-9.92, -0.11, 34.9], [-6.98, -1.14, 34.92], [-9.33, -3.19, 34.92], [-9.53, 2.64, 34.15], [-4.4, -0.08, 33.55], [-7.32, 0.94, 33.48], [-4.97, 2.92, 33.5], [-8.75, -1.47, 32.84], [-5.97, -1.54, 32.15], [-7.8, 3.01, 31.99], [-2.86, 2.3, 32.14], [-5.52, 1.24, 31.26], [-7.75, -2.95, 30.91], [-10.48, -1.58, 30.76], [-8.01, 0.09, 30.73]], "relaxed_positions_A": [[-4.78, -2.76, 6.94], [-7.17, -1.38, 7.47], [-7.16, -4.13, 9.78], [-4.78, -2.76, 11.96], [-7.16, -1.38, 12.84], [-4.78, -2.76, 14.85], [-7.16, -1.38, 15.73], [-7.16, -4.14, 17.92], [-4.78, -2.76, 20.11], [-7.16, -1.38, 20.98], [-4.78, -2.76, 23.0], [-7.16, -1.38, 23.88], [-7.33, -4.1, 26.04], [-4.75, -2.79, 27.41], [-5.69, -1.17, 29.41], [-7.17, 1.38, 6.94], [-9.55, 2.76, 7.47], [-9.55, 0.0, 9.78], [-7.16, 1.38, 11.96], [-9.55, 2.76, 12.84], [-7.16, 1.38, 14.85], [-9.55, 2.76, 15.73], [-9.55, 0.0, 17.92], [-7.16, 1.38, 20.11], [-9.55, 2.76, 20.98], [-7.16, 1.38, 23.0], [-9.55, 2.76, 23.88], [-9.52, 0.11, 26.13], [-6.87, 2.01, 28.99], [-9.66, 2.75, 29.69], [-2.39, 1.38, 6.94], [-4.78, 2.76, 7.47], [-4.77, 0.0, 9.78], [-2.39, 1.38, 11.96], [-4.78, 2.76, 12.84], [-2.39, 1.38, 14.85], [-4.78, 2.76, 15.73], [-4.78, 0.0, 17.92], [-2.39, 1.38, 20.11], [-4.78, 2.76, 20.98], [-2.39, 1.38, 23.0], [-4.78, 2.76, 23.88], [-4.65, 0.13, 26.09], [-1.95, -0.04, 28.6], [-3.28, 2.5, 29.34], [-4.78, 5.52, 6.94], [-7.17, 6.89, 7.47], [-7.16, 4.14, 9.78], [-4.78, 5.51, 11.96], [-7.16, 6.89, 12.84], [-4.78, 5.51, 14.85], [-7.16, 6.89, 15.73], [-7.16, 4.14, 17.92], [-4.78, 5.51, 20.11], [-7.16, 6.89, 20.98], [-4.78, 5.51, 23.0], [-7.16, 6.89, 23.88], [-7.33, 4.1, 26.13], [-5.98, 5.77, 28.56], [-5.73, -4.52, 29.36], [-9.56, 5.52, 6.94], [-9.55, -5.51, 7.47], [-9.55, -8.27, 9.78], [-9.55, 5.51, 11.96], [-9.55, -5.51, 12.84], [-9.55, 5.51, 14.85], [-9.55, -5.51, 15.73], [0.0, 0.0, 17.92], [-9.55, 5.51, 20.11], [-9.55, -5.51, 20.98], [-9.55, 5.51, 23.0], [-9.55, -5.51, 23.88], [-11.84, 4.12, 26.07], [-10.14, 5.62, 28.73], [-10.04, -4.33, 29.32], [-9.56, -2.76, 6.94], [-2.39, 6.89, 7.47], [-2.39, 4.14, 9.78], [-9.55, -2.76, 11.96], [-2.39, 6.89, 12.84], [-9.55, -2.76, 14.85], [-2.39, 6.89, 15.73], [-2.39, 4.14, 17.92], [-9.55, -2.76, 20.11], [-2.39, 6.89, 20.98], [-9.55, -2.76, 23.0], [-2.39, 6.89, 23.88], [-2.4, 4.15, 25.93], [-8.58, -1.86, 28.59], [-3.18, 5.62, 29.36], [-2.39, 9.65, 6.94], [-2.39, -1.38, 7.47], [-4.77, 8.28, 9.78], [-2.39, 9.65, 11.96], [-2.39, -1.38, 12.84], [-2.39, 9.65, 14.85], [-2.39, -1.38, 15.73], [-4.78, 8.27, 17.92], [-2.39, 9.65, 20.11], [-2.39, -1.38, 20.98], [-2.39, 9.65, 23.0], [-2.39, -1.38, 23.88], [-4.7, 8.09, 26.05], [-2.06, 8.91, 28.9], [-5.23, 9.49, 29.41], [-1.57, -0.12, 41.06], [-10.54, 4.09, 40.42], [-10.16, -4.11, 40.42], [-5.5, -4.48, 40.42], [-7.93, -5.63, 39.9], [-2.75, 10.98, 39.24], [-3.3, -0.5, 39.24], [-1.03, 1.58, 39.23], [-2.37, 4.02, 38.46], [-9.09, -4.27, 37.77], [-6.18, -5.31, 37.77], [-8.54, -7.31, 37.77], [-1.57, -0.12, 37.06], [-1.18, 2.66, 36.35], [-6.52, -3.22, 36.35], [-4.16, -1.17, 36.35], [-7.93, -5.64, 35.65], [-2.76, 1.27, 34.94], [-9.31, -8.04, 34.92], [-2.15, -1.84, 34.93], [-2.36, 4.02, 34.19], [-9.14, 5.39, 33.49], [-9.67, -5.95, 33.5], [-7.33, -3.96, 33.55], [-1.56, -0.1, 32.86], [-10.76, 3.97, 32.07], [-10.16, -3.85, 32.11], [-5.3, -4.61, 32.15], [-7.91, -5.62, 31.32], [-3.0, 10.87, 30.78], [-3.34, -0.19, 30.92], [-0.75, 1.42, 30.78], [-6.35, 5.4, 41.06], [-3.37, 5.47, 40.42], [-5.39, 9.68, 40.42], [-10.27, 1.03, 40.42], [-3.16, 8.16, 39.9], [-5.14, 4.08, 39.24], [-8.08, 5.01, 39.24], [-5.81, 7.09, 39.23], [-4.75, -2.88, 38.46], [-4.31, 9.52, 37.77], [-10.95, 0.2, 37.77], [-3.76, 6.48, 37.77], [-6.34, 5.4, 37.06], [-5.96, 8.17, 36.35], [-11.3, 2.3, 36.35], [-8.94, 4.35, 36.35], [-3.16, 8.15, 35.65], [-7.53, 6.76, 34.93], [-4.55, 5.73, 34.93], [-6.94, 3.66, 34.91], [-4.75, -2.87, 34.2], [-2.0, 6.8, 33.52], [-4.92, 7.84, 33.56], [-2.56, 9.85, 33.5], [-6.34, 5.37, 32.84], [-3.57, 5.34, 32.12], [-2.98, -2.47, 32.17], [-10.08, 0.92, 32.06], [-3.19, 8.14, 31.35], [-5.37, 3.96, 30.78], [-8.05, 5.25, 30.72], [-5.52, 6.99, 30.93], [-8.73, -1.5, 41.06], [-5.76, -1.42, 40.42], [-7.78, 2.79, 40.42], [-3.11, 2.41, 40.42], [-5.54, 1.26, 39.9], [-7.53, -2.81, 39.24], [-10.47, -1.88, 39.24], [-8.2, 0.2, 39.23], [-9.53, 2.64, 38.46], [-6.7, 2.63, 37.77], [-3.79, 1.58, 37.77], [-6.15, -0.42, 37.77], [-8.73, -1.5, 37.06], [-8.34, 1.28, 36.35], [-4.13, 3.68, 36.35], [-1.77, 5.73, 36.35], [-5.55, 1.26, 35.65], [-9.93, -0.1, 34.92], [-6.96, -1.14, 34.93], [-9.33, -3.22, 34.94], [-9.52, 2.64, 34.15], [-4.4, -0.1, 33.56], [-7.33, 0.94, 33.48], [-4.95, 2.93, 33.49], [-8.75, -1.49, 32.85], [-5.99, -1.54, 32.16], [-7.78, 3.03, 32.0], [-2.87, 2.3, 32.12], [-5.51, 1.24, 31.32], [-7.75, -3.0, 30.92], [-10.45, -1.58, 30.78], [-8.0, 0.07, 30.76]], "largest_force_eV_per_A": 0.022}, "notes_on_the_results": {"warnings": ["The Fermi level has reached r²SCAN's own conduction band, whose carriers hold it back, so the barriers are less sure. The edges are read just behind the relaxed atoms.", "The joined cell has rearranged, moving an atom of Mg in BaMg₂Sb₂ by 1.6 Å, and another search could end elsewhere."]}, "run_times": ["structure search with the learned potential PET-MAD and D3 (201 atoms): 685 s on 16 vCPUs (AMD EPYC).", "r²SCAN+rVV10 potentials and edges of a bulk crystal in our DFT code (5 atoms): 6 s on 16 vCPUs (AMD EPYC).", "HSE06 band edges of a bulk crystal in our DFT code (5 atoms): 8 s on 16 vCPUs (AMD EPYC).", "r²SCAN+rVV10 relaxation of a slab in our DFT code, 6 runs (96 to 201 atoms): 153 to 2,255 s each on 16 vCPUs (Intel Xeon).", "r²SCAN+rVV10 single point of a slab in our DFT code, 2 runs (201 atoms): 785 to 1,114 s each on 60 vCPUs (Intel Xeon).", "r²SCAN+rVV10 single point of a slab in our DFT code, 3 runs (96 to 105 atoms): 152 to 451 s each on 16 vCPUs (AMD EPYC, Intel Xeon)."]}